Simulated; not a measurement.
{"formula": "MnIr6Ga5", "space_group": "Cmmm", "property": "magnetic ground state among collinear orders", "method": {"name": "r²SCAN", "program": "dft", "known_error": "On metals of V to Ni other than oxides and halides in our tests, it told rightly whether a magnet has a net moment or is an antiferromagnet in 82 of 96, made strong magnets' net moments 14% too large on average, and gave moments to 13 of 22 that have no magnetic order. Its competing phases and elements may have used any of our builds. Put on one zero, their energies agreed within 0.13 meV per atom in nine of ten, but about one magnetic run in fifty ended in another state."}, "notes": ["The moments are spins alone, and a site's is that within a sphere whose radius is about 0.4 of its atom's shortest bond.", "A label such as Ir1 counts that element's sites, in the structure's order.", "The values with spin–orbit coupling rest on a further run, with no atom moved and the spins started along c. All the others leave it out.", "The polarisation is averaged over about 0.1 eV.", "Moments that are too large can reverse the polarisation's sign, as they do in iron.", "In our tests r²SCAN made most magnetic metals' net moments too large, a few by over half. A weak moment can be several times too large, and even a large one may not be real."], "caution": "Some of these results are doubtful; see the notes after them.", "structure": {"cell": {"a": 4.276, "b": 12.836, "c": 6.055}, "sites": [["Mn", "2a", 0, 0, 0], ["Ir", "4l", 0, 0.5, 0.2574], ["Ir", "8n", 0, 0.1694, 0.2507], ["Ga", "2d", 0, 0, 0.5], ["Ga", "4i", 0, 0.3382, 0], ["Ga", "4j", 0, 0.3333, 0.5]], "relaxed_in": "r²SCAN", "starting_structure": "a guess, made by putting other elements into a known structure and scaling its cell"}, "values": {"magnetic_order": "ferromagnetic", "kind_of_order_is_decided_in_this_method": true, "net_moment_μB_per_formula_unit": 4.74, "magnetisation_T": 0.33, "site_moments_μB": {"Mn": 3.91, "Ir1": 0.19, "Ir2": 0.11}, "spin_polarisation_at_fermi_level_percent": 31, "with_spin_orbit": {"sizes_of_spin_moments_μB": {"Mn": 3.92, "Ir": 0.13}, "net_spin_moment_μB_per_formula_unit": 4.72}, "without_it_on_the_same_k_points": {"sizes_of_spin_moments_μB": {"Mn": 3.93, "Ir": 0.13}, "net_spin_moment_μB_per_formula_unit": 4.77}, "list_of_orders": [{"order": "parallel spins", "energy_meV_per_magnetic_atom": 0}, {"order": "spins opposed in none of the Mn–Mn pairs at 4.28 Å, half at 6.05 Å and none at 6.76 Å", "energy_meV_per_magnetic_atom": 21}, {"order": "spins opposed in none of the Mn–Mn pairs at 4.28 Å, all at 6.05 Å and all at 6.76 Å", "energy_meV_per_magnetic_atom": 27}, {"order": "spins opposed in all of the Mn–Mn pairs at 4.28 Å, all at 6.05 Å and half at 6.76 Å", "energy_meV_per_magnetic_atom": 30}]}, "ground_state": {"method": "r²SCAN", "program": "dft", "energy_above_hull_meV_per_atom": 0}, "notes_on_the_results": {"notes": ["By their coarse meshes of k-points, the list's energies can be several meV off.", "This is the lowest state found from seven collinear starts. The list's distances and energies, per Mn, are from rougher runs with fewer k-points, on the structure relaxed from parallel spins. With the two compared states relaxed and with the full k-points, the best other state of short period (spins opposed in none of the pairs at 4.28 Å, all at 6.05 Å and all at 6.76 Å) lies 27 meV per Mn higher. An order that turns over less often, as with two layers up and two down, or unevenly, as with one spin in four, lies closer to parallel spins, at +12.0 meV per Mn with the full k-points, but isn't counted as the best other state. The list leaves out further states, from +31 up."]}}